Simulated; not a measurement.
{"material": "Fd-3m Gd₂Ti₂O₇(100) on Pnma BaBr₂(100)", "family": "junctions of semiconductors and insulators", "design": {"substrate": "BaBr2", "film": "Gd2Ti2O7", "fit": 1}, "method": "One abrupt interface between two stoichiometric slabs in vacuum, at 0 K, with the film strained to the substrate. Indices are on the axes of each space group's standard setting. Each crystal was relaxed beforehand in r²SCAN+rVV10 in VASP. The learned potential PET-MAD ranked its faces and endings, and with D3 chose the arrangement, and but for magnetic metals and some other magnets set the film's thinning and inner displacements and each slab's far face, which DFT holds as they are. r²SCAN+rVV10 in our DFT code (PAW, 480 eV, dipole correction) relaxed up to 6 Å on each side of the interface, and the same atoms of each slab alone, for up to three pairs of endings. The values are those of the pair with the highest work of separation less the cost of its two cuts, which is the potential's. Band edges are those of the unstrained bulk crystals in HSE06, plus any spin–orbit shift from r²SCAN in VASP, lined up by the atoms' potentials in each slab's middle, and followed to the interface along any field there.", "check_against_measurements": {"summary": "The valence offsets were compared with published measurements on 103 pairs, whatever face was measured, and the conduction offsets on 40, many of them derived from measured gaps. They were 0.91 and 0.93 eV off (root mean square). Half of the valence offsets were within 0.38 eV, but 19 missed by over 1 eV, and the worst by 3.9 eV. Sorted afterwards, those with a face that is said to be made neutral by a partly filled plane, or with a warning of a field, did no better than predicting no change, and those with a gap of over 6 eV were about 1.2 eV off. The work and the dipole are unchecked. About a fifth of the library was added after this comparison: most of its magnets, ordered alloys and semimetals, every crystal of over 24 atoms, and those with Pr, Nd or a noble gas.", "properties": {"valence offset": {"bar": "missed, with a mean error in a change of 0.92 eV, against a bar of 0.35 and 1.76 for predicting no change", "least_change_taken_as_resolved": "0.95 eV"}, "conduction offset": {"bar": "missed, with a mean error in a change of 0.70 eV, against a bar of 0.35 and 1.42 for predicting no change", "least_change_taken_as_resolved": "0.95 eV"}}}, "warnings": ["The 4f electrons of Gd are held in the core, as for a trivalent atom, by pslibrary's PAW files with an added f projector that was set by agreement with VASP.", "Nothing tests whether the two crystals would react, or whether this interface could be grown. Other faces, endings or oxygen contents can give very different values."], "caution": "Some of these results are doubtful; see the notes after them.", "substrate": {"formula": "BaBr2", "space_group": "Pnma", "lattice_lengths_A": [8.241, 4.939, 9.924], "face": "(100)", "cells_in_the_ending": 1, "outer_planes_before_relaxing": "Br, Br at 1.0 Å, Ba₂ at 1.8 Å, Br at 2.7 Å", "hse06_gap_eV": 5.19, "r2scan_rvv10_gap_without_spin_orbit_coupling_eV": 4.68, "spin_orbit_coupling_included": true, "bare_ionisation_energy_eV": 7.6, "bare_electron_affinity_eV": 2.41}, "film": {"formula": "Gd2Ti2O7", "space_group": "Fd-3m", "lattice_lengths_A": [10.132, 10.132, 10.132], "face": "(100)", "cells_in_the_ending": 1, "outer_planes_before_relaxing": "O, GdTi at 1.3 Å, O at 2.1 Å, O₄ at 2.5 Å", "note": "The lattice lengths are the unstrained crystal's, and the bare levels the strained film's.", "hse06_gap_eV": 4.49, "r2scan_rvv10_gap_without_spin_orbit_coupling_eV": 3.29, "spin_orbit_coupling_included": true, "bare_ionisation_energy_eV": 7.09, "bare_electron_affinity_eV": 2.6}, "fit": "2 cells of Gd₂Ti₂O₇(100) on 2 of BaBr₂(100), with [010] along [010], in 98.0 Å² and 236 atoms; the film is strained by −2.1% and −2.5% in the plane and +1.6% along its normal", "values": {"valence_offset_eV": 0.55, "conduction_offset_eV": -0.15, "work_of_separation_J_per_m2": 0.78, "shortest_distance_across_A": 2.42, "interface_dipole_eV": 0.04, "alignment": "between types I and II, as the two conduction edges are nearly level"}, "standard_errors": {"work_of_separation_J_per_m2": 0.02, "valence_offset_eV": 1.09, "conduction_offset_eV": 1.09, "interface_dipole_eV": 0.12, "shortest_distance_across_A": 0.1}, "definitions": {"valence_offset_eV": "The film's valence edge less the substrate's.", "conduction_offset_eV": "The film's conduction edge less the substrate's.", "work_of_separation_J_per_m2": "The energy to part the interface into two relaxed slabs, with the film still strained.", "shortest_distance_across_A": "The shortest distance between an atom of the substrate and one of the film.", "interface_dipole_eV": "How far joining raises the film's levels against the substrate's, from where a common vacuum level puts them.", "standard_errors": "Rough allowances for tied endings, a field in a slab, charge in r²SCAN's bands or a semimetal's gap on the k-mesh. They aren't statistical, and leave out the method's own error."}, "search": ["the learned potential PET-MAD, with D3's dispersion, relaxed 64 placings of 4 pairs of endings, and has a work of separation of 0.83 J/m² for this one", "BaBr₂ ends, before relaxing and in one cell of its face, in Br, Br at 1.0 Å, Ba₂ at 1.8 Å, Br at 2.7 Å", "Gd₂Ti₂O₇ ends, before relaxing and in one cell of its face, in O, GdTi at 1.3 Å, O at 2.1 Å, O₄ at 2.5 Å", "the potential has no spin, and was given Y in place of Gd"], "other_endings": ["in the same DFT with Gd₂Ti₂O₇ ending in O₂, GdTi at 1.3 Å, O at 2.1 Å, O₃ at 2.5 Å, which ranks 0.02 J/m² behind: valence offset −1.62 eV, conduction offset −2.32 eV, dipole −0.19 eV and work of separation 0.82 J/m² (its joined cell's furthest atom, of Br, moved 3.95 Å; less sure, for a field in a slab and a rearranged joined cell)", "in the same DFT with BaBr₂ ending in Br, Br at 1.4 Å, Ba₂ at 2.3 Å and Gd₂Ti₂O₇ ending in O₂, GdTi at 1.3 Å, O at 2.1 Å, O₃ at 2.5 Å, which ranks 0.08 J/m² behind: valence offset −1.60 eV, conduction offset −2.30 eV, dipole −0.37 eV and work of separation 0.79 J/m² (its joined cell's furthest atom, of Br, moved 4.70 Å; less sure, for a field in a slab, a rearranged joined cell and a rearranged bare slab)", "another pair of endings ties with the first, in this ranking or in the potential's alone, so its values could have come first"], "bonding": "shortest distance across 2.42 Å (O–Ba, the film's atom first); contacts within 1.17 times their covalent radii and 0.7 Å of both atoms' shortest: O–Ba 2.0 per nm² at 2.42–2.51 Å, Ti–Br 2.0 per nm² at 2.78–3.23 Å, Gd–Br 3.1 per nm² at 3.02–3.21 Å", "structure": {"cell_A": [[9.878, 0.0, 0.0], [0.0, 9.924, 0.0], [0.0, 0.0, 56.0]], "symbols": "Br Br Ba Ba Br Br Br Br Ba Ba Br Br Br Br Ba Ba Br Br Br Br Ba Ba Br Br Br Br Ba Ba Br Br Br Br Ba Ba Br Br Br Br Ba Ba Br Br Br Br Ba Ba Br Br Br Br Ba Ba Br Br Br Br Ba Ba Br Br O Gd Ti O O O O O O Gd Gd Ti Ti O O O O O O O Gd Gd Ti Ti O O O O O O O Gd Gd Ti Ti O O O O O O O Gd Gd Ti Ti O O O O O O O Gd Gd Ti Ti O O O O O O O Gd Gd Ti Ti O O O O O O O Gd Gd Ti Ti O O O O O O Gd Ti O O Gd Ti O O O O O O Gd Gd Ti Ti O O O O O O O Gd Gd Ti Ti O O O O O O O Gd Gd Ti Ti O O O O O O O Gd Gd Ti Ti O O O O O O O Gd Gd Ti Ti O O O O O O O Gd Gd Ti Ti O O O O O O O Gd Gd Ti Ti O O O O O O Gd Ti O", "substrate_atoms": 60, "positions_from_the_learned_potential_A": [[1.23, 3.16, 6.54], [1.23, 9.14, 6.8], [1.24, 6.18, 8.16], [3.7, 1.28, 7.85], [3.71, 4.38, 8.97], [3.71, 8.25, 9.74], [1.23, 1.64, 10.32], [1.23, 5.67, 11.34], [1.23, 8.75, 12.17], [3.7, 3.78, 12.19], [3.7, 0.69, 13.05], [3.7, 6.66, 14.01], [1.23, 3.27, 14.47], [1.23, 9.23, 15.42], [1.23, 6.14, 16.29], [3.7, 1.18, 16.31], [3.7, 4.27, 17.17], [3.7, 8.23, 18.13], [1.23, 1.69, 18.59], [1.23, 5.65, 19.55], [1.23, 8.75, 20.41], [3.7, 3.78, 20.43], [3.73, 0.71, 21.24], [3.66, 6.61, 22.26], [1.25, 3.27, 22.86], [1.37, 9.21, 23.53], [1.27, 6.09, 24.69], [3.65, 1.43, 24.39], [3.69, 4.22, 25.85], [3.49, 8.49, 26.06], [6.17, 3.16, 6.54], [6.17, 9.14, 6.8], [6.18, 6.18, 8.16], [8.64, 1.28, 7.85], [8.65, 4.38, 8.97], [8.65, 8.25, 9.74], [6.17, 1.64, 10.32], [6.17, 5.67, 11.34], [6.17, 8.75, 12.17], [8.64, 3.78, 12.19], [8.64, 0.69, 13.05], [8.64, 6.66, 14.01], [6.17, 3.27, 14.47], [6.17, 9.23, 15.42], [6.17, 6.14, 16.29], [8.64, 1.18, 16.31], [8.64, 4.27, 17.17], [8.64, 8.23, 18.13], [6.17, 1.69, 18.59], [6.17, 5.65, 19.55], [6.17, 8.75, 20.41], [8.64, 3.78, 20.43], [8.64, 0.7, 21.38], [8.7, 6.56, 22.36], [6.06, 3.31, 22.78], [6.19, 9.36, 23.8], [6.09, 6.19, 24.51], [8.92, 0.89, 24.84], [8.5, 4.08, 25.88], [9.38, 7.97, 26.51], [6.15, 0.6, 49.46], [4.69, 1.73, 48.2], [7.16, 9.74, 48.21], [8.61, 0.66, 47.56], [5.82, 3.24, 47.28], [7.55, 7.95, 47.71], [9.31, 3.32, 47.05], [6.11, 0.55, 46.92], [8.44, 5.88, 46.54], [7.54, 2.3, 46.23], [9.86, 9.61, 45.89], [2.39, 2.29, 45.89], [9.68, 4.53, 45.83], [1.13, 3.46, 44.91], [8.49, 1.0, 44.7], [1.49, 0.98, 44.85], [5.49, 0.98, 44.51], [8.41, 3.85, 44.62], [8.55, 8.06, 44.86], [5.94, 3.57, 44.08], [9.66, 2.26, 43.36], [7.2, 9.77, 43.38], [4.81, 2.22, 43.38], [7.2, 4.74, 43.33], [8.43, 6.02, 42.56], [1.02, 3.54, 42.09], [7.99, 3.53, 42.09], [8.87, 8.51, 42.09], [1.02, 0.62, 42.08], [5.95, 1.5, 42.08], [8.43, 1.06, 41.62], [2.25, 2.3, 40.8], [9.66, 4.78, 40.81], [7.19, 2.29, 40.8], [9.66, 9.74, 40.79], [5.96, 3.54, 39.99], [8.43, 6.02, 39.52], [6.4, 1.06, 39.51], [0.58, 1.05, 39.51], [8.42, 8.94, 39.52], [8.43, 3.1, 39.52], [1.02, 3.54, 39.04], [4.72, 2.3, 38.23], [7.2, 4.78, 38.22], [9.66, 2.3, 38.23], [7.18, 9.74, 38.22], [8.43, 1.06, 37.42], [5.96, 3.54, 36.94], [7.99, 8.49, 36.95], [8.87, 3.55, 36.95], [5.96, 0.62, 36.94], [1.01, 1.5, 36.94], [8.43, 6.02, 36.47], [7.19, 2.3, 35.65], [9.66, 9.74, 35.66], [2.25, 2.29, 35.65], [9.66, 4.78, 35.65], [1.02, 3.54, 34.84], [8.43, 1.06, 34.37], [1.46, 1.06, 34.37], [5.52, 1.05, 34.36], [8.42, 3.98, 34.38], [8.43, 8.06, 34.37], [1.02, 8.5, 33.9], [9.68, 2.3, 33.08], [7.16, 9.73, 33.1], [4.69, 2.31, 33.12], [7.1, 4.87, 33.07], [8.45, 6.01, 32.37], [1.0, 3.56, 31.78], [8.02, 3.63, 31.65], [8.76, 8.48, 31.85], [0.97, 0.61, 31.89], [5.89, 1.5, 31.61], [8.37, 1.14, 31.54], [2.28, 2.49, 30.31], [9.57, 4.95, 30.62], [7.21, 2.41, 30.6], [9.42, 9.73, 30.6], [0.91, 8.5, 29.94], [8.17, 5.82, 29.25], [0.48, 1.16, 29.41], [8.2, 9.28, 29.42], [7.95, 2.58, 28.81], [0.68, 3.72, 28.92], [6.74, 4.72, 28.24], [9.71, 2.35, 28.21], [0.55, 1.36, 26.8], [1.21, 5.56, 49.46], [9.63, 6.7, 48.2], [2.22, 4.78, 48.21], [3.67, 5.62, 47.56], [0.88, 8.21, 47.28], [2.61, 2.98, 47.71], [4.37, 8.28, 47.05], [1.17, 5.52, 46.92], [3.5, 0.92, 46.54], [2.6, 7.26, 46.23], [4.93, 4.64, 45.89], [7.33, 7.25, 45.89], [4.74, 9.5, 45.83], [6.07, 8.42, 44.91], [3.55, 5.96, 44.7], [6.43, 5.94, 44.85], [0.55, 5.94, 44.51], [3.47, 8.81, 44.62], [3.61, 3.1, 44.86], [1.0, 8.54, 44.08], [4.72, 7.22, 43.36], [2.26, 4.81, 43.38], [9.75, 7.18, 43.38], [2.26, 9.7, 43.33], [3.49, 1.06, 42.56], [5.96, 8.5, 42.09], [3.05, 8.49, 42.09], [3.93, 3.55, 42.09], [5.96, 5.58, 42.08], [1.01, 6.46, 42.08], [3.49, 6.02, 41.62], [7.19, 7.26, 40.8], [4.72, 9.74, 40.81], [2.25, 7.25, 40.8], [4.72, 4.78, 40.79], [1.02, 8.5, 39.99], [3.49, 1.06, 39.52], [1.46, 6.02, 39.51], [5.52, 6.01, 39.51], [3.48, 3.98, 39.52], [3.49, 8.06, 39.52], [5.95, 8.5, 39.04], [9.66, 7.26, 38.23], [2.26, 9.74, 38.22], [4.72, 7.26, 38.23], [2.24, 4.78, 38.22], [3.49, 6.02, 37.42], [1.02, 8.5, 36.94], [3.05, 3.53, 36.95], [3.93, 8.51, 36.95], [1.02, 5.58, 36.94], [5.95, 6.46, 36.94], [3.49, 1.06, 36.47], [2.25, 7.26, 35.65], [4.72, 4.78, 35.66], [7.19, 7.25, 35.65], [4.72, 9.74, 35.65], [5.96, 8.5, 34.84], [3.49, 6.02, 34.37], [6.4, 6.02, 34.37], [0.58, 6.01, 34.36], [3.48, 8.94, 34.38], [3.49, 3.1, 34.37], [5.95, 3.54, 33.9], [4.75, 7.25, 33.07], [2.24, 4.76, 33.1], [9.63, 7.26, 33.13], [2.17, 9.83, 33.07], [3.5, 1.06, 32.33], [5.92, 8.55, 31.77], [3.1, 8.59, 31.69], [3.85, 3.52, 31.86], [5.91, 5.57, 31.9], [0.96, 6.46, 31.66], [3.43, 6.08, 31.52], [7.22, 7.52, 30.29], [4.58, 9.9, 30.58], [2.28, 7.38, 30.63], [4.48, 4.76, 30.56], [5.88, 3.55, 29.91], [3.16, 0.79, 29.15], [5.42, 6.11, 29.43], [3.29, 4.22, 29.41], [3.03, 7.5, 28.91], [5.61, 8.67, 28.93], [1.64, 9.56, 28.18], [4.8, 7.3, 28.19], [5.84, 6.39, 26.94]], "relaxed_positions_A": [[1.23, 3.16, 6.54], [1.23, 9.14, 6.8], [1.24, 6.18, 8.16], [3.7, 1.28, 7.85], [3.71, 4.38, 8.97], [3.71, 8.25, 9.74], [1.23, 1.64, 10.32], [1.23, 5.67, 11.34], [1.23, 8.75, 12.17], [3.7, 3.78, 12.19], [3.7, 0.69, 13.05], [3.7, 6.66, 14.01], [1.23, 3.27, 14.47], [1.23, 9.23, 15.42], [1.23, 6.14, 16.29], [3.7, 1.18, 16.31], [3.7, 4.27, 17.17], [3.7, 8.23, 18.13], [1.23, 1.69, 18.59], [1.23, 5.65, 19.55], [1.23, 8.75, 20.41], [3.7, 3.78, 20.43], [3.73, 0.7, 21.22], [3.67, 6.64, 22.24], [1.25, 3.26, 22.82], [1.35, 9.21, 23.51], [1.27, 6.09, 24.65], [3.65, 1.39, 24.36], [3.67, 4.18, 25.82], [3.48, 8.43, 26.01], [6.17, 3.16, 6.54], [6.17, 9.14, 6.8], [6.18, 6.18, 8.16], [8.64, 1.28, 7.85], [8.65, 4.38, 8.97], [8.65, 8.25, 9.74], [6.17, 1.64, 10.32], [6.17, 5.67, 11.34], [6.17, 8.75, 12.17], [8.64, 3.78, 12.19], [8.64, 0.69, 13.05], [8.64, 6.66, 14.01], [6.17, 3.27, 14.47], [6.17, 9.23, 15.42], [6.17, 6.14, 16.29], [8.64, 1.18, 16.31], [8.64, 4.27, 17.17], [8.64, 8.23, 18.13], [6.17, 1.69, 18.59], [6.17, 5.65, 19.55], [6.17, 8.75, 20.41], [8.64, 3.78, 20.43], [8.64, 0.7, 21.35], [8.69, 6.59, 22.33], [6.06, 3.31, 22.74], [6.19, 9.37, 23.78], [6.09, 6.21, 24.52], [8.91, 0.9, 24.81], [8.46, 4.06, 25.79], [9.3, 7.94, 26.44], [6.14, 0.61, 49.5], [4.69, 1.74, 48.24], [7.16, 9.76, 48.25], [8.61, 0.67, 47.6], [5.81, 3.26, 47.32], [7.54, 7.96, 47.75], [9.3, 3.33, 47.09], [6.1, 0.57, 46.96], [8.44, 5.89, 46.58], [7.53, 2.31, 46.27], [9.86, 9.62, 45.93], [2.38, 2.3, 45.93], [9.67, 4.55, 45.87], [1.12, 3.47, 44.95], [8.48, 1.01, 44.74], [1.48, 0.99, 44.89], [5.48, 0.99, 44.55], [8.4, 3.86, 44.66], [8.54, 8.08, 44.9], [5.93, 3.58, 44.12], [9.65, 2.27, 43.4], [7.19, 9.78, 43.42], [4.8, 2.23, 43.42], [7.2, 4.75, 43.37], [8.42, 6.03, 42.6], [1.01, 3.55, 42.13], [7.98, 3.54, 42.13], [8.86, 8.52, 42.13], [1.02, 0.63, 42.12], [5.94, 1.51, 42.12], [8.42, 1.07, 41.65], [2.24, 2.31, 40.84], [9.65, 4.79, 40.85], [7.18, 2.3, 40.84], [9.65, 9.75, 40.83], [5.95, 3.55, 40.03], [8.42, 6.03, 39.56], [6.39, 1.07, 39.55], [0.57, 1.06, 39.55], [8.41, 8.96, 39.56], [8.42, 3.11, 39.56], [1.01, 3.55, 39.08], [4.72, 2.31, 38.27], [7.19, 4.79, 38.26], [9.65, 2.31, 38.27], [7.17, 9.75, 38.26], [8.42, 1.07, 37.46], [5.95, 3.55, 36.98], [7.98, 8.51, 36.99], [8.86, 3.56, 36.98], [5.95, 0.63, 36.98], [1.01, 1.51, 36.98], [8.42, 6.03, 36.51], [7.18, 2.31, 35.69], [9.65, 9.75, 35.7], [2.24, 2.3, 35.69], [9.65, 4.79, 35.68], [1.01, 3.55, 34.88], [8.42, 1.07, 34.41], [1.45, 1.07, 34.4], [5.51, 1.06, 34.4], [8.41, 3.99, 34.41], [8.42, 8.07, 34.41], [1.01, 8.51, 33.94], [9.69, 2.31, 33.11], [7.15, 9.74, 33.12], [4.68, 2.32, 33.15], [7.1, 4.87, 33.11], [8.45, 6.02, 32.4], [1.0, 3.56, 31.75], [8.02, 3.63, 31.69], [8.78, 8.49, 31.87], [0.99, 0.6, 31.91], [5.9, 1.5, 31.66], [8.38, 1.15, 31.55], [2.29, 2.5, 30.27], [9.57, 4.95, 30.6], [7.21, 2.41, 30.64], [9.44, 9.74, 30.62], [0.9, 8.48, 29.95], [8.17, 5.8, 29.19], [0.5, 1.15, 29.41], [8.22, 9.33, 29.43], [7.96, 2.59, 28.84], [0.71, 3.7, 28.89], [6.71, 4.67, 28.19], [9.71, 2.32, 28.21], [0.51, 1.32, 26.8], [1.21, 5.57, 49.5], [9.63, 6.71, 48.24], [2.22, 4.79, 48.25], [3.67, 5.63, 47.6], [0.87, 8.22, 47.32], [2.6, 3.0, 47.75], [4.36, 8.3, 47.09], [1.16, 5.53, 46.96], [3.5, 0.93, 46.58], [2.59, 7.27, 46.27], [4.92, 4.66, 45.93], [7.32, 7.27, 45.93], [4.73, 9.51, 45.87], [6.06, 8.43, 44.95], [3.54, 5.98, 44.74], [6.42, 5.95, 44.89], [0.54, 5.95, 44.55], [3.46, 8.82, 44.66], [3.6, 3.11, 44.9], [0.99, 8.55, 44.12], [4.71, 7.23, 43.4], [2.25, 4.82, 43.42], [9.74, 7.19, 43.42], [2.26, 9.71, 43.37], [3.48, 1.07, 42.6], [5.95, 8.51, 42.13], [3.04, 8.51, 42.13], [3.92, 3.56, 42.13], [5.95, 5.59, 42.12], [1.01, 6.47, 42.12], [3.48, 6.03, 41.65], [7.18, 7.27, 40.84], [4.71, 9.75, 40.85], [2.24, 7.26, 40.84], [4.71, 4.79, 40.83], [1.01, 8.51, 40.03], [3.48, 1.07, 39.56], [1.45, 6.04, 39.55], [5.51, 6.02, 39.55], [3.47, 3.99, 39.56], [3.49, 8.07, 39.56], [5.95, 8.51, 39.08], [9.65, 7.27, 38.27], [2.25, 9.75, 38.26], [4.71, 7.27, 38.27], [2.24, 4.79, 38.26], [3.48, 6.03, 37.46], [1.01, 8.51, 36.98], [3.04, 3.54, 36.99], [3.92, 8.52, 36.98], [1.02, 5.59, 36.98], [5.94, 6.47, 36.98], [3.48, 1.07, 36.51], [2.24, 7.27, 35.69], [4.71, 4.79, 35.7], [7.18, 7.26, 35.69], [4.71, 9.75, 35.68], [5.95, 8.51, 34.88], [3.48, 6.03, 34.41], [6.39, 6.04, 34.4], [0.57, 6.02, 34.4], [3.47, 8.96, 34.41], [3.49, 3.11, 34.41], [5.95, 3.55, 33.94], [4.76, 7.26, 33.1], [2.23, 4.77, 33.12], [9.62, 7.27, 33.16], [2.17, 9.83, 33.12], [3.5, 1.07, 32.37], [5.91, 8.54, 31.74], [3.08, 8.6, 31.72], [3.86, 3.53, 31.87], [5.92, 5.57, 31.92], [0.97, 6.47, 31.7], [3.44, 6.1, 31.53], [7.23, 7.52, 30.26], [4.59, 9.9, 30.56], [2.28, 7.38, 30.66], [4.5, 4.77, 30.58], [5.87, 3.53, 29.93], [3.17, 0.79, 29.09], [5.43, 6.12, 29.43], [3.31, 4.28, 29.4], [3.05, 7.55, 28.94], [5.64, 8.67, 28.88], [1.63, 9.52, 28.14], [4.8, 7.3, 28.18], [5.8, 6.36, 26.92]], "largest_force_eV_per_A": 0.022}, "notes_on_the_results": {"known_limit": "An outer plane is only partly filled on Gd₂Ti₂O₇(100) (which keeps O of a plane of O₅). Such a face's bare levels may be far from a real surface's, and so may the line-up where the crystals hardly bond. The comparison with measurements didn't count these among its partly filled polar planes. Where our DFT code holds a lanthanide's 4f shell in the core, it uses pslibrary's PAW files with an added f projector. That projector was set by agreement with VASP, so a repeat in VASP isn't wholly independent. Where a line on other endings gives only their values, their warnings weren't printed. Such an ending may have a field, charge in its bands, next to no gap or rearranged atoms, as about half of those in a test of junctions did.", "warnings": ["The slab of Gd₂Ti₂O₇ carries a field, by which its levels are put 0.13 eV lower at the interface than in its middle. The values are less sure for that.", "In the slab of Gd₂Ti₂O₇, the elements' potentials have shifted from the bulk's by amounts that differ by 0.30 eV, and their mean places its edges."]}, "run_times": ["structure search with the learned potential PET-MAD and D3 (236 atoms): 1,000 s on 16 vCPUs (AMD EPYC).", "r²SCAN+rVV10 potentials and edges of a bulk crystal in our DFT code (12 atoms): 6 s on 16 vCPUs (AMD EPYC).", "HSE06 band edges of a bulk crystal in our DFT code (12 atoms): 11 s on 16 vCPUs (Intel Xeon).", "r²SCAN+rVV10 potentials and edges of a bulk crystal in our DFT code (22 atoms): 9 s on 16 vCPUs (AMD EPYC).", "HSE06 band edges of a bulk crystal in our DFT code (22 atoms): 91 s on 60 vCPUs (AMD EPYC).", "r²SCAN+rVV10 relaxation of a slab in our DFT code, 9 runs (176 to 236 atoms): 1,023 to 9,515 s each on 16 vCPUs (AMD EPYC, Intel Xeon).", "r²SCAN+rVV10 single point of a slab in our DFT code, 5 runs (176 to 236 atoms): 336 to 5,002 s each on 16 vCPUs (AMD EPYC, Intel Xeon).", "r²SCAN+rVV10 relaxation of a slab in our DFT code, 2 runs (60 atoms): 31 to 41 s each on 16 vCPUs (AMD EPYC, Intel Xeon).", "r²SCAN+rVV10 single point of a slab in our DFT code, 2 runs (60 atoms): 33 to 36 s each on 16 vCPUs (AMD EPYC, Intel Xeon)."]}